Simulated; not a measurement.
{"property": "segregation of a dopant, solute or vacancy to a planar fault", "host": "Cu", "host_structure": "fcc", "fault": "top of the slip by 1/6[1 1 -2] on (1 1 1)", "guest": "Cl on a site of Cu", "series": ["Guests on sites of Cu at the top of the slip by 1/6[1 1 -2] on (1 1 1) in fcc Cu"], "definition": "A segregation energy is that of the cell with the guest at a site, less that with it at the reference, 11.4 Å from the fault's middle. A negative one means that the fault binds the guest. The crystal has slipped by 0.53 of the vector, where its energy is highest, so a negative one lowers the barrier to slip.", "method": "r²SCAN, with plane waves and PAW, in a fixed periodic cell of 132 sites, in which the faults lie 23 Å apart and the guest 8.8 Å from its images. The learned potential PET-MAD, which knows no charge, relaxed 15 starts, with the guest or its neighbours pushed off each site. r²SCAN relaxed every atom, from each ideal site, keeping each start's symmetry, with each atomic plane's centre held sideways. The plane waves faded out smoothly about a cutoff of 450 eV, with Gaussian smearing of 0.2 eV, and energies are taken to zero width. It was relaxed on 4×4×1 k-points, and its energy is on 7×7×2. The DFT code's search for lower electronic states ran on each final structure, on the coarser mesh, and included magnetic ones. PBEsol and RPBE repeated the main sites as single points on r²SCAN's structures, at 390 and 390 eV. The structures were scaled by 0.997 for PBEsol and 1.027 for RPBE, which brings the pure host to that functional's own volume. There is no spin–orbit coupling, and no vibration or temperature. Neighbours are listed out to 3.08 Å, or to 1.22 times the nearest one's distance if that is more.", "known_errors": "These segregation energies haven't been checked against measurements. Wider or longer cells, or denser k-meshes, moved the energies of ten substitutional solutes in nonmagnetic elemental metals by 0.005 eV (5%) on average, and at most by 0.02. Larger cells weren't tried in compounds. A search with three times the starts and no symmetry changed one of 13 cases drawn at random, none of them an interstitial, by over 0.01 eV. That was Ni in TiN, by 0.06, which can leave its site in several directions. A metal's expansion is an estimate, corrected by the finer mesh's stress and a guessed stiffness, and can differ by 0.05 Å from its relaxed structure's.", "segregation_energy_on_the_site_nearest_the_fault's_middle_eV": {"r2SCAN": -0.219, "PBEsol": -0.205, "RPBE": -0.185}, "agreement": "The methods agree on the sign. They span 0.034, or 17% of their mean size.", "sites": [{"height_ang": -1.06, "segregation_energy_eV": {"r2SCAN": -0.219, "PBEsol": -0.205, "RPBE": -0.185}, "r2SCAN": {"without_the_guest": {"neighbours_ang": "2 Cu at 2.471, 9 Cu at 2.529, 1 Cu at 3.018, 1 Cu at 3.081", "bader_charge_e": 0.0}, "neighbours_ang": "2 Cu at 2.475, 2 Cu at 2.557, 2 Cu at 2.585, 1 Cu at 2.671, 2 Cu at 2.676, 2 Cu at 2.727, 1 Cu at 2.985", "move_off_the_site_ang": 0.13, "bader_charge_e": -0.6, "segregation_on_the_coarser_mesh_eV": -0.203}}, {"height_ang": -3.13, "segregation_energy_eV": {"r2SCAN": -0.036, "PBEsol": -0.037, "RPBE": -0.028}, "r2SCAN": {"without_the_guest": {"neighbours_ang": "12 Cu at 2.529", "bader_charge_e": 0.0}, "neighbours_ang": "6 Cu at 2.596, 3 Cu at 2.601, 3 Cu at 2.663", "move_off_the_site_ang": 0.06, "bader_charge_e": -0.6, "segregation_on_the_coarser_mesh_eV": -0.041}}, {"height_ang": -5.19, "segregation_energy_eV": {"r2SCAN": 0.0}, "r2SCAN": {"without_the_guest": {"neighbours_ang": "12 Cu at 2.528", "bader_charge_e": 0.0}, "neighbours_ang": "6 Cu at 2.599, 3 Cu at 2.623, 3 Cu at 2.628", "move_off_the_site_ang": 0.0, "bader_charge_e": -0.6, "segregation_on_the_coarser_mesh_eV": -0.004}}, {"height_ang": -9.32, "segregation_energy_eV": {"r2SCAN": -0.002}, "r2SCAN": {"without_the_guest": {"neighbours_ang": "12 Cu at 2.528", "bader_charge_e": 0.0}, "neighbours_ang": "6 Cu at 2.600, 6 Cu at 2.624", "move_off_the_site_ang": 0.0, "bader_charge_e": -0.6, "segregation_on_the_coarser_mesh_eV": -0.003}}, {"height_ang": -11.39, "role": "the reference", "stands_at_eV": 0.0, "r2SCAN": {"without_the_guest": {"neighbours_ang": "12 Cu at 2.528", "bader_charge_e": 0.0}, "neighbours_ang": "6 Cu at 2.599, 6 Cu at 2.624", "move_off_the_site_ang": 0.0, "bader_charge_e": -0.6}}], "change_in_the_fault's_energy_for_each_percent_of_those_sites_mJ_per_m2": {"about": "It's an estimate for dilute guests spread at random, with no segregation. One part sums the energies on the 6 atomic planes of Cu nearest the fault, and is uncertain by about 0.9, from the reference alone. The other is from the fault's own stress, as each per cent changes the lattice by +0.249%, taken as alike along all axes.", "r2SCAN": -12.7, "its_parts": {"from_the_sites": -14.8, "from_the_lattice": 2.1}}, "relaxation_volume_at_the_reference_from_the_cell's_pressure_r2SCAN_ang3": 8.6, "clean_fault_r2SCAN": {"energy_mJ_per_m2": 187, "expansion_along_the_normal_ang": 0.06, "volume_for_each_site_ang3": 11.46}, "perfect_crystal_r2SCAN": {"space_group": "Fm-3m (225)", "unstrained_cell_to_which_the_indices_refer": {"a_ang": 3.576, "b_ang": 3.576, "c_ang": 3.576, "alpha": 90.0, "beta": 90.0, "gamma": 90.0}, "bulk_modulus_at_fixed_shape_and_sites_GPa": 162}, "structures_r2SCAN": {"about": "The atoms are those nearest the guest, in Å from it, with z along the fault's normal.", "cell_ang": [[7.585, -4.379, 0.0], [0.0, 8.759, 0.0], [-0.594, -0.343, 22.775]], "at_a_height_of_-1.06_ang": ["Cl 0.000 0.000 0.000", "Cu -0.539 1.180 2.109", "Cu 0.752 -1.056 2.109", "Cu -1.261 -2.221 -0.115", "Cu -2.554 0.018 -0.115", "Cu 1.369 -2.189 -0.111", "Cu -1.211 2.281 -0.111", "Cu -1.236 -0.713 -2.258", "Cu 1.381 2.289 -0.121", "Cu 2.673 0.051 -0.121", "Cu 0.067 1.532 -2.255", "Cu 1.361 -0.708 -2.255", "Cu -1.854 -1.071 2.079", "Cu 2.048 1.183 2.059", "Cu 0.062 -2.884 -2.191", "Cu -2.466 1.496 -2.191", "Cu 2.592 1.496 -2.199", "Cu -0.533 -3.225 2.027", "Cu -3.060 1.151 2.027", "Cu 3.258 -1.037 2.018", "Cu 0.731 3.340 2.018", "Cu -0.543 -0.313 4.111", "Cu -1.798 3.338 2.032", "Cu 1.992 -3.226 2.032", "Cu -3.735 -2.156 -0.111", "Cu 0.074 -4.334 -0.113", "Cu -3.716 2.231 -0.113", "Cu -1.201 3.685 -2.196", "Cu 2.590 -2.883 -2.196", "Cu -1.206 0.768 -4.267"], "at_the_reference": ["Cl 0.000 0.000 0.000", "Cu 1.300 2.251 0.000", "Cu 2.599 0.000 0.000", "Cu -1.300 -2.251 0.000", "Cu -2.599 0.000 0.000", "Cu 1.300 -2.252 0.000", "Cu -1.300 2.252 0.000", "Cu -1.302 0.752 2.151", "Cu 0.000 1.504 -2.151", "Cu 0.000 -1.504 2.151", "Cu 1.302 -0.752 -2.151", "Cu -1.303 -0.752 -2.151", "Cu 1.303 0.752 2.151", "Cu -2.535 -1.464 2.086", "Cu 2.535 1.464 -2.086", "Cu 2.535 -1.464 2.086", "Cu 0.000 -2.928 -2.086", "Cu 0.000 2.928 2.086", "Cu -2.535 1.464 -2.086", "Cu 3.793 2.190 0.000", "Cu 0.000 4.379 0.000", "Cu 3.793 -2.190 0.000", "Cu 3.795 -0.728 -2.085", "Cu -2.529 2.923 2.085", "Cu -1.267 3.651 -2.085", "Cu -1.267 -3.651 2.085", "Cu 1.267 3.651 -2.085", "Cu 1.267 -3.651 2.085", "Cu 2.529 -2.923 -2.085", "Cu -3.795 0.728 2.085"]}, "run_times": ["r²SCAN relaxation of the perfect crystal, in the DFT code (1 atoms): 12 s on 8 vCPUs (AMD EPYC).", "r²SCAN single points of the perfect crystal, in the DFT code (11 atoms): 170 s on 8 vCPUs (AMD EPYC).", "r²SCAN relaxations and single points along a slip, in the DFT code, 2 runs (11 atoms): 108 to 1,056 s each on 16 vCPUs (AMD EPYC).", "a search of a guest's sites and forms on the learned potential PET-MAD (132 atoms): 44 s on 16 vCPUs (Intel Xeon).", "r²SCAN runs of the wide cell without a guest, in the DFT code, 2 runs (132 atoms): 158 to 477 s each on 16 vCPUs (AMD EPYC).", "r²SCAN relaxation and single point of a guest at one site, in the DFT code, 5 runs (132 atoms): 1,015 to 1,245 s each on 16 vCPUs (AMD EPYC).", "PBEsol search for the perfect crystal's volume, in the DFT code (1 atoms): 4 s on 8 vCPUs (AMD EPYC).", "PBEsol single points on r²SCAN's structures, in the DFT code, 3 runs (132 atoms): 432 to 559 s each on 16 vCPUs (AMD EPYC).", "RPBE search for the perfect crystal's volume, in the DFT code (1 atoms): 6 s on 8 vCPUs (AMD EPYC).", "RPBE single points on r²SCAN's structures, in the DFT code, 3 runs (132 atoms): 395 to 548 s each on 16 vCPUs (AMD EPYC)."]}